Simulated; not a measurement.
{"series": "Local modes of Al_Si–B_Si(0) across hosts", "what_changes": "the host", "about": "These values are gathered from the members' own records, and the series may have further members that aren't given here. A pair of members is compared in the methods that have both. The methods disagree on it if two put it in opposite orders, each by more than any stated margin, and it's otherwise too close to tell if one is within that margin. Signs are counted likewise. A percentage is null where the mean size is within the margin. Agreement between methods doesn't show that they're right.", "quantities": [{"quantity": "the harmonic wavenumber of the highest local vibrational mode of the defect's light atoms and their neighbours, in cm⁻¹", "methods_and_checks": ["Plane-wave PAW DFT in VASP, by finite displacements, in cells of 64 to 224 sites. Each method relaxes the defect itself, on one fixed lattice. A mode counts as local only outside the host's phonon bands, so a defect with none may still vibrate faster than one whose mode lies in a gap between them. Another method's value is for the mode that is highest in r²SCAN, though it may not be that method's own highest. It's r²SCAN's value times their ratio, which may be from a smaller cell or fewer k-points. A small v is a vacancy. For modes of heavier atoms, r²SCAN passed a check against 45 measured lines in semiconductors, with none in an oxide. It found no mode for one. Its harmonic values of the rest were 2.0% off on average and 9% at worst, and its changes between defects in one host were 8% off, with the right sign in 269 of the 270 that were over 3%. HSE06 was about 2% off, and PBEsol and RPBE 3 to 4% too low."], "members": [{"member": "3C-SiC", "note": "In r²SCAN it lies in the gap between the host's phonon bands, from 644 to 743 cm⁻¹. It's mostly a motion of the atoms about the light ones.", "r²SCAN": 701.0, "HSE06": 709.0, "PBEsol": 698.0, "RPBE": 701.0}, {"member": "4H-SiC", "note": "In r²SCAN it lies in the gap between the host's phonon bands, from 627 to 740 cm⁻¹. It's mostly a motion of the atoms about the light ones. Its form may be metastable in r²SCAN.", "r²SCAN": 711.0, "HSE06": 729.0}], "agreement": {"margin": 10.0, "all methods": {"on_each_member's_sign": {"agree": 2, "disagree": 0}, "on_each_pair's_order": {"agree": 0, "disagree": 0, "too_close_to_tell": 1}}, "HSE06 against r²SCAN": {"on_each_member's_sign": {"agree": 2, "disagree": 0}, "on_each_pair's_order": {"agree": 0, "disagree": 0, "too_close_to_tell": 1}, "mean_difference": 13.0, "mean_absolute_difference_as_percent_of_the_mean_size": 1.8, "mean_absolute_difference_in_changes_between_members_as_percent_of_their_mean_size": null}}}]}